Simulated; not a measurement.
{"material": "Pm-3m ErMg(100) on P-4m2 Ga₂AsP(100) [zincblende (110)]", "family": "metals on semiconductors and insulators", "design": {"substrate": "Ga2AsP", "film": "ErMg", "fit": 1}, "method": "One abrupt interface between two stoichiometric slabs in vacuum, at 0 K, with the film strained to the substrate. Indices are on the axes of each space group's standard setting. Each crystal was relaxed beforehand in r²SCAN+rVV10 in VASP. The learned potential PET-MAD ranked its faces and endings, and with D3 chose the arrangement, and but for magnetic metals and some other magnets set the film's thinning and inner displacements and each slab's far face, which DFT holds as they are. r²SCAN+rVV10 in our DFT code (PAW, 480 eV, dipole correction) relaxed up to 6 Å on each side of the interface, and the same atoms of each slab alone, for up to three pairs of endings. The values are those of the pair with the highest work of separation less the cost of its two cuts, which is the potential's less what the bare slabs gain in DFT. Band edges are those of the unstrained bulk crystals in HSE06, plus any spin–orbit shift from r²SCAN in VASP, lined up by the atoms' potentials in each slab's middle, and followed to the interface along any field there.", "check_against_measurements": {"summary": "The barriers were compared with published measurements on 249 pairs, whatever face was measured and with a pair's two barriers related by its measured gap, and were 0.45 eV off for electrons and 0.53 for holes (root mean square), with the largest misses on wide gaps. Their differences between two substrates under one metal beat predicting none, though for electrons only narrowly without the gaps of over 5 eV, but those between two metals on one substrate didn't: they were 0.44 eV off against 0.38, though 70% of those measured at 0.2 eV or more had the right sign. The works were compared with those of 62 pairs, mostly from liquid drops on ceramics or glass and then raised by 28% (the median by which the solid metals' calculated surface energies exceed their liquids' measured surface tensions), and were 0.76 J/m² too high on average, most of all on nitrides, SiC and diamond, and their differences were worse than predicting none (1.04 against 0.54 J/m²). The dipole is unchecked. Where two metals' barriers were calculated to differ by 0.65 eV or more, the measured difference was typically a third of that, so a ranking of metals is the calculation's, and may not hold in real contacts. The 25 electron barriers that were calculated at 0.6 eV or less, with 1.5 eV or more for holes, were 0.5 eV too low on average. About a fifth of the library was added after this comparison: most of its magnets, ordered alloys and semimetals, every crystal of over 24 atoms, and those with Pr, Nd or a noble gas. Eleven electron barriers with those metals, seven of them Cr's, were then 0.77 eV off, or 0.43 without Cr on BN, which was 2.2 eV too low. Three more were stopped unfinished.", "properties": {"electron barrier": {"bar": "missed, with an error in a change of substrate of 0.63 eV, against a bar of 0.40 and 1.31 for predicting no change", "least_change_taken_as_resolved": "0.65 eV"}, "hole barrier": {"bar": "missed, with an error in a change of substrate of 0.80 eV, against a bar of 0.40 and 1.71 for predicting no change", "least_change_taken_as_resolved": "0.8 eV"}}, "failed": {"a barrier's change between two metals on one substrate": "an error of 0.44 eV, against a bar of 0.40 and 0.38 for predicting no change", "work of separation": "an error in a change of 1.04 J/m², against a bar of 0.45 and 0.54 for predicting no change"}}, "known_limit": "Against measurements of liquid metals on crystals with a gap, this method's works of separation did worse than predicting no change. They are those of ideal, clean faces, and can be many times the measured ones, above all on diamond, SiC and nitrides. Where our DFT code holds a lanthanide's 4f shell in the core, it uses pslibrary's PAW files with an added f projector. That projector was set by agreement with VASP, so a repeat in VASP isn't wholly independent.", "warnings": ["Under this face, Ga₂AsP's ordered cell has planes with unlike shares of As and P, where a random alloy's are alike. So its bare levels and the values belong to this ordering and ending, and needn't be the alloy's.", "The 4f electrons of Er are held in the core, as for a trivalent atom, by pslibrary's PAW files with an added f projector that was set by agreement with VASP.", "Ga₂AsP is a small ordered cell, which stands for a crystal whose mixed atoms are usually disordered. Its gap and band edges may differ from a random one's by a few tenths of an eV.", "Nothing tests how far the two crystals would react in time, or whether this interface could be grown. Other faces, endings or oxygen contents can give very different values."], "caution": "Some of these results are doubtful; see the notes after them.", "substrate": {"formula": "Ga2AsP", "space_group": "P-4m2", "lattice_lengths_A": [3.912, 3.912, 5.561], "face": "(100)", "cells_in_the_ending": 1, "outer_planes_before_relaxing": "GaP, GaAs at 2.0 Å", "on_the_relaxed_bare_face": "each element's outermost atom lies at a depth of 0.0 Å for P, 0.5 Å for Ga and 2.1 Å for As", "hse06_gap_eV": 1.76, "r2scan_rvv10_gap_without_spin_orbit_coupling_eV": 1.45, "spin_orbit_coupling_included": true, "bare_ionisation_energy_eV": 5.4, "bare_electron_affinity_eV": 3.64}, "film": {"formula": "ErMg", "space_group": "Pm-3m", "lattice_lengths_A": [3.749, 3.749, 3.749], "face": "(100)", "cells_in_the_ending": 1, "outer_planes_before_relaxing": "Er, Mg at 1.9 Å", "on_the_relaxed_bare_face": "each element's outermost atom lies at a depth of 0.0 Å for Er and 1.8 Å for Mg", "note": "The lattice lengths are the unstrained crystal's, and the bare levels the strained film's.", "bare_work_function_eV": 3.08}, "fit": "3 cells of ErMg(100) on 2 of Ga₂AsP(100), with [010] along [010], in 43.5 Å² and 72 atoms; the film is strained by +4.4% and −1.1% in the plane and −1.9% along its normal", "values": {"electron_barrier_eV": 1.0, "hole_barrier_eV": 0.76, "work_of_separation_J_per_m2": 2.65, "shortest_distance_across_A": 2.59, "interface_dipole_eV": -1.56}, "standard_errors": {}, "definitions": {"electron_barrier_eV": "The substrate's conduction edge less the Fermi level.", "hole_barrier_eV": "The Fermi level less the substrate's valence edge.", "work_of_separation_J_per_m2": "The energy to part the interface into two relaxed slabs, with the film still strained.", "shortest_distance_across_A": "The shortest distance between an atom of the substrate and one of the film.", "interface_dipole_eV": "How far joining raises the film's levels against the substrate's, from where a common vacuum level puts them."}, "search": ["the learned potential PET-MAD, with D3's dispersion, relaxed 32 placings of 4 pairs of endings, and has a work of separation of 2.60 J/m² for this one", "Ga₂AsP ends, before relaxing and in one cell of its face, in GaP, GaAs at 2.0 Å", "ErMg ends, before relaxing and in one cell of its face, in Er, Mg at 1.9 Å", "Ga₂AsP's indices are on its ordered cell's axes, and its (100) is the (110) face of its parent zincblende", "the potential has no spin, and was given Y in place of Er"], "other_endings": ["in the same DFT with Ga₂AsP ending in GaAs, GaP at 2.0 Å, which ranks 0.40 J/m² behind: electron barrier 0.77 eV, hole barrier 0.99 eV, dipole −1.31 eV and work of separation 2.25 J/m², with a bare ionisation energy of 5.38 eV for Ga₂AsP and Er–As nearest across (its joined cell's furthest atom, of Er, moved 2.29 Å; less sure, for a rearranged joined cell)", "in the same DFT with ErMg ending in Mg, Er at 1.9 Å, which ranks 1.16 J/m² behind: electron barrier 0.88 eV, hole barrier 0.88 eV, dipole −0.93 eV and work of separation 1.50 J/m², with a bare work function of 3.59 eV for ErMg and Mg–P nearest across (its joined cell's furthest atom, of Mg, moved 0.95 Å)"], "bonding": "shortest distance across 2.59 Å (Er–P, the film's atom first); contacts within 1.17 times their covalent radii and 0.7 Å of both atoms' shortest: Er–P 9.2 per nm² at 2.59–3.00 Å, Mg–Ga 2.3 per nm² at 2.70 Å, Er–As 4.6 per nm² at 3.03 Å, Er–Ga 20.7 per nm² at 3.12–3.36 Å", "structure": {"cell_A": [[3.912, 0.0, 0.0], [0.0, 11.122, 0.0], [0.0, 0.0, 50.4]], "symbols": "Ga As Ga P Ga As Ga P Ga As Ga P Ga As Ga P Ga As Ga P Ga As Ga P Ga As Ga P Ga As Ga P Ga As Ga P Ga As Ga P Ga As Ga P Ga As Ga P Mg Er Mg Er Mg Er Mg Er Mg Er Mg Er Mg Er Mg Er Mg Er Mg Er Mg Er Mg Er", "substrate_atoms": 48, "positions_from_the_learned_potential_A": [[1.96, 4.55, 7.37], [0.0, 0.17, 6.63], [0.01, 1.43, 8.75], [1.96, 2.78, 8.9], [1.96, 4.15, 10.85], [0.0, 0.04, 10.79], [0.0, 1.44, 12.78], [1.96, 2.78, 12.78], [1.96, 4.12, 14.74], [0.0, 0.0, 14.74], [0.0, 1.44, 16.69], [1.96, 2.78, 16.69], [1.96, 4.12, 18.65], [0.0, 0.0, 18.65], [0.0, 1.44, 20.6], [1.96, 2.78, 20.6], [1.96, 4.12, 22.56], [0.0, 0.0, 22.56], [3.91, 1.38, 24.56], [1.95, 2.7, 24.4], [1.95, 4.08, 26.22], [3.9, 0.05, 26.61], [3.88, 1.44, 28.71], [1.93, 2.86, 28.22], [1.96, 10.11, 7.37], [0.0, 5.73, 6.63], [0.01, 7.0, 8.75], [1.96, 8.34, 8.9], [1.96, 9.71, 10.85], [0.0, 5.6, 10.79], [0.0, 7.0, 12.78], [1.96, 8.34, 12.78], [1.96, 9.68, 14.74], [0.0, 5.56, 14.74], [0.0, 7.0, 16.69], [1.96, 8.34, 16.69], [1.96, 9.68, 18.65], [0.0, 5.56, 18.65], [0.0, 7.0, 20.6], [1.96, 8.34, 20.6], [1.96, 9.68, 22.56], [0.0, 5.56, 22.56], [3.91, 7.0, 24.55], [1.95, 8.35, 24.53], [1.94, 9.72, 26.46], [3.91, 5.58, 26.56], [3.9, 8.0, 29.9], [1.95, 8.5, 28.5], [3.87, 8.76, 43.77], [1.91, 10.62, 41.83], [3.87, 8.76, 39.93], [1.92, 10.62, 38.07], [3.87, 8.76, 36.23], [1.91, 10.58, 34.42], [3.87, 8.83, 32.47], [1.93, 10.46, 30.4], [3.87, 5.06, 43.77], [1.91, 6.91, 41.83], [3.87, 5.06, 39.93], [1.92, 6.91, 38.07], [3.87, 5.06, 36.23], [1.91, 6.88, 34.33], [3.87, 5.54, 31.75], [1.98, 5.81, 28.8], [3.87, 1.35, 43.77], [1.91, 3.2, 41.83], [3.87, 1.35, 39.93], [1.92, 3.2, 38.07], [3.87, 1.35, 36.23], [1.91, 3.31, 34.24], [3.86, 1.12, 32.6], [1.88, 2.96, 30.83]], "relaxed_positions_A": [[1.96, 4.55, 7.37], [0.0, 0.17, 6.63], [0.01, 1.43, 8.75], [1.96, 2.78, 8.9], [1.96, 4.15, 10.85], [0.0, 0.04, 10.79], [0.0, 1.44, 12.78], [1.96, 2.78, 12.78], [1.96, 4.12, 14.74], [0.0, 0.0, 14.74], [0.0, 1.44, 16.69], [1.96, 2.78, 16.69], [1.96, 4.12, 18.65], [0.0, 0.0, 18.65], [0.0, 1.44, 20.6], [1.96, 2.78, 20.6], [1.96, 4.12, 22.56], [0.0, 0.0, 22.56], [3.91, 1.38, 24.57], [1.95, 2.71, 24.42], [1.95, 4.12, 26.23], [3.9, 0.04, 26.61], [3.9, 1.45, 28.71], [1.94, 2.85, 28.21], [1.96, 10.11, 7.37], [0.0, 5.73, 6.63], [0.01, 7.0, 8.75], [1.96, 8.34, 8.9], [1.96, 9.71, 10.85], [0.0, 5.6, 10.79], [0.0, 7.0, 12.78], [1.96, 8.34, 12.78], [1.96, 9.68, 14.74], [0.0, 5.56, 14.74], [0.0, 7.0, 16.69], [1.96, 8.34, 16.69], [1.96, 9.68, 18.65], [0.0, 5.56, 18.65], [0.0, 7.0, 20.6], [1.96, 8.34, 20.6], [1.96, 9.68, 22.56], [0.0, 5.56, 22.56], [3.91, 6.99, 24.58], [1.95, 8.35, 24.53], [1.95, 9.71, 26.47], [3.9, 5.6, 26.6], [3.9, 8.02, 29.85], [1.94, 8.44, 28.46], [3.89, 8.79, 43.6], [1.93, 10.65, 41.66], [3.89, 8.79, 39.76], [1.93, 10.65, 37.9], [3.89, 8.79, 36.06], [1.94, 10.62, 34.28], [3.89, 8.83, 32.42], [1.94, 10.4, 30.37], [3.89, 5.09, 43.6], [1.93, 6.94, 41.66], [3.89, 5.09, 39.76], [1.93, 6.94, 37.9], [3.89, 5.09, 36.06], [1.94, 6.91, 34.24], [3.89, 5.49, 31.77], [1.94, 5.78, 28.91], [3.89, 1.38, 43.6], [1.93, 3.23, 41.66], [3.89, 1.38, 39.76], [1.93, 3.23, 37.9], [3.89, 1.38, 36.06], [1.93, 3.32, 34.09], [3.89, 1.12, 32.45], [1.94, 3.0, 30.8]], "largest_force_eV_per_A": 0.019}, "notes_on_the_results": {"warnings": ["The joined cell has rearranged, moving an atom of Ga in Ga₂AsP by 1.8 Å and an atom of Er in ErMg by 2.0 Å, and another search could end elsewhere."]}, "run_times": ["structure search with the learned potential PET-MAD and D3 (72 atoms): 124 s on 16 vCPUs (Intel Xeon).", "r²SCAN+rVV10 potentials and edges of a bulk crystal in our DFT code (4 atoms): 7 s on 16 vCPUs (Intel Xeon).", "HSE06 band edges of a bulk crystal in our DFT code (4 atoms): 6 s on 16 vCPUs (AMD EPYC).", "r²SCAN+rVV10 relaxation of a slab in our DFT code, 7 runs (24 to 72 atoms): 26 to 214 s each on 16 vCPUs (AMD EPYC).", "r²SCAN+rVV10 single point of a slab in our DFT code, 7 runs (24 to 72 atoms): 19 to 272 s each on 16 vCPUs (AMD EPYC, Intel Xeon)."]}